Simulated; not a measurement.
{"reaction": "TaH2(CH3O)3 + H2 → TaH3(CH3O)2 + CH3OH", "what": "Hydrogenolysis in the gas: one H of H2 takes the place of CH3O on Ta, and that leaves with the other.", "about": "One reaction of two uncharged molecules in the gas. The first is a precursor for atomic layer or chemical vapour deposition, a fragment of one or the product of its earlier exchanges, and the other a co-reactant, etchant, by-product or radical that it may meet. Such reactions run where doses overlap, and are only analogues of those on a surface. The reaction was listed by rule, so the same pair may react faster in another way, and its molecules may never have been made. Each is taken as a monomer, though some, such as BH3 and many of Al's, dimerise. Formulas show which atoms are joined, and no multiple bonds.", "method": {"program": "PySCF 2.15.1, in Gaussian basis sets with density fitting. Elements beyond Kr have scalar-relativistic core potentials, and lighter ones no relativity.", "search": "The learned potential OrbMol-v2 searched each molecule's shapes, conformers and spins. It sought the path from random guesses with the bonds half made, and by drawing the free molecules together, and followed each saddle down on both sides. Isomers of one complex are taken to interconvert freely.", "structures": "The lowest few forms of each molecule and the lowest path's saddles were relaxed in ωB97X-D3(BJ), in def2-TZVP with def2-SVP on C and H. So were that path's intermediates, and the reactants' complex and the deepest one where the potential binds them by over 34 kJ/mol, in one whole spin. That functional also gave the harmonic vibrations (by finite differences), the dipoles, the Mayer bond orders and the Hirshfeld charges, whose free atoms are spherical, spin-restricted Hartree–Fock ones.", "energies": "Single points on those structures in def2-TZVPD, with no counterpoise correction. ωB97M-V is the main method, and each molecule has the spin that is lowest in it. Open shells are unrestricted, and so is a singlet saddle, pair's complex or molecule with a partly filled d shell, where ωB97X-D3(BJ) finds that lower. Those states were tested for stability only in that functional, from which the others start. The d⁰ molecules of Cr, Ru and Os were tested too, unless a doubt says otherwise, but are taken as open shells only where all four functionals prefer that by 8 kJ/mol or more, since exact exchange favours it. Other singlet molecules are restricted and untested. r²SCAN has no exact exchange, and usually puts barriers too low. Spin–orbit coupling is left out, but for the levels of free O, OH and halogen atoms, which are from separate first-order PBE0 runs in our DFT code.", "CCSD(T)": "On restricted Hartree–Fock orbitals with a frozen core, in def2-TZVPP, plus MP2's change on going to def2-QZVPP. It isn't extrapolated to a complete basis. Transition metals' outer s and p shells, and the d shells of Ga to Br and In to I, are correlated in these valence bases with no counterpoise correction, which overbinds their saddles and complexes (by up to 26 kJ/mol, or 39%, in a few tests in MP2).", "thermal_terms": "Ideal gases at 1 bar, of rigid rotors with unscaled harmonic vibrations, each in one conformer. The entropy of modes under about 100 cm⁻¹ is damped by Grimme's formula. All the methods share these terms.", "rates": "Transition-state theory from the free reactants over each saddle, with Eckart's tunnelling. That is in series with their meeting, as hard spheres 5 Å across, and with the products' parting, by detailed balance with such a meeting (or for a single product, with its falling apart at kT/h). They're forward rates, in the limit of high pressure, with any complex in a steady state. An error of 10 kJ/mol changes one eightfold at 300 °C. The shared entropies' error can be tenfold too, and isn't in the spread."}, "known_errors": ["Against measurements on small molecules, ωB97M-V missed three of our five marks. Its reaction enthalpies are off by 7 kJ/mol on average (8%) in 27 cases with no transition metal, which passed, and by 20 (24%) in 14 with one, which missed. Its 16 rates of abstraction are off threefold on average, which passed. Its 12 other rates are off twentyfold, and their changes between like cases by 106%, which missed. The worst are its only two of transition metals: Ti(NMe2)4 with NH3 is ten million times too slow, for no known reason, and Fe(CO)4 with H2, which changes spin, 20,000 times too fast. Its 20 activation energies are off by 7 kJ/mol (42%), which missed. In that order CCSD(T), which lacks that Ti case, is off by 6%, 16%, elevenfold, eightfold and 21%. Four more cases have no calculated rate. Nearly all the rates are of silanes and germanes, and none is of Mo, W, Ru, Rh or Ir, nor of an exchange between centres, a silylation, an addition to an oxo or a transfer of O.", "In 47 random cases with a rate, most of them small, a separate search from other random starts gave one over ten times higher in 1 (2%), by 300,000 times, and over ten times lower in 2.", "DFT refines only the potential's lowest saddle for a stage, unless that fails. "], "molecules": {"TaH2(CH3O)3": {"spin": "singlet", "reacting_bonds": ["Ta–O 1.88 Å, order 1.15"], "charges_e": ["Ta +0.70"], "dipole_D": 1.47, "symmetry_number": 1}, "H2": {"spin": "singlet", "reacting_bonds": ["H–H 0.76 Å, order 1.00"], "dipole_D": 0.0, "symmetry_number": 2}, "TaH3(CH3O)2": {"spin": "singlet", "reacting_bonds": ["Ta–H 1.77 Å, order 0.97"], "charges_e": ["Ta +0.59"], "dipole_D": 4.56, "symmetry_number": 2}, "CH3OH": {"spin": "singlet", "reacting_bonds": ["H–O 0.96 Å, order 0.98"], "dipole_D": 1.78, "symmetry_number": 1}}, "reaction_enthalpy_at_298_K_kJ_mol": {"ωB97M-V": 130.9, "PW6B95-D3(BJ)": 137.9, "PBE0-D3(BJ)": 130.8, "r²SCAN-D4": 153.0, "CCSD(T)": 135.5, "range": "22.2 kJ/mol, 16% of their mean size", "signs": "agree"}, "of_which_zero_point_kJ_mol": 14.4, "reaction_entropy_at_298_K_J_mol_K": 48.4, "ωB97M-V_reaction_free_energy_at_1_bar_kJ_mol": {"100 °C": 112.8, "200 °C": 108.1, "300 °C": 103.7, "400 °C": 99.6}, "paths": [{"whole_spin": "singlet", "tries": 184, "path": "The lowest found. A lower one may exist.", "stages": [{"saddle_between": "the reactants' complex and the products' complex, by descents on the potential, whose saddle is like this one", "imaginary_mode_cm-1": "1166i", "enthalpy_over_the_free_reactants_at_298_K_kJ_mol": {"ωB97M-V": 108.8, "PW6B95-D3(BJ)": 113.5, "PBE0-D3(BJ)": 102.0, "r²SCAN-D4": 107.0, "CCSD(T)": 109.4, "range": "11.5 kJ/mol, 11% of their mean size", "signs": "agree"}, "of_which_zero_point_kJ_mol": 13.4, "entropy_at_298_K_J_mol_K": -130.1, "parting": ["Ta–O 2.14 Å, order 0.52", "H–H 1.02 Å, order 0.41"], "forming": ["Ta–H 1.96 Å, order 0.53", "H–O 1.25 Å, order 0.37"], "other_bonds_between_the_two": ["Ta–H 2.01 Å, order 0.23"], "charge_on_the_first_reactants_atoms_e": -0.01, "structure_Å": "Ta 0.00 0.00 0.00; C -1.05 2.20 2.13; H -1.46 3.08 1.61; H -1.87 1.70 2.68; H -0.28 2.53 2.85; O -0.48 1.32 1.20; C 2.98 -0.98 -0.10; H 2.79 -1.48 -1.06; H 3.27 -1.74 0.65; H 3.81 -0.27 -0.22; O 1.83 -0.30 0.34; C 0.14 -2.96 -1.10; H 0.90 -3.16 -0.32; H -0.84 -3.29 -0.70; H 0.38 -3.56 -1.99; O 0.12 -1.59 -1.43; H -0.19 0.99 -1.47; H -0.99 -1.22 0.83; H -1.67 -0.40 -0.96; H -1.02 -1.07 -1.36"}], "lowest_complexes_found": [{"what": "the products' complex", "enthalpy_over_the_free_reactants_at_298_K_kJ_mol": {"ωB97M-V": 71.6, "PW6B95-D3(BJ)": 82.9, "PBE0-D3(BJ)": 78.2, "r²SCAN-D4": 92.9, "range": "21.3 kJ/mol, 26% of their mean size", "signs": "agree"}, "entropy_at_298_K_J_mol_K": -117.9, "parting": ["Ta–O 2.36 Å, order 0.28", "H–H 2.12 Å, order 0.00"], "forming": ["Ta–H 1.80 Å, order 0.97", "H–O 0.97 Å, order 0.93"], "charge_on_the_first_reactants_atoms_e": -0.01}]}], "rates": {"°C": [100, 200, 300, 400], "log10_rate_constant_cm3_per_molecule_and_s": {"ωB97M-V": [-28.4, -25.0, -22.8, -21.2], "PW6B95-D3(BJ)": [-29.1, -25.5, -23.2, -21.6], "PBE0-D3(BJ)": [-27.5, -24.3, -22.2, -20.7], "r²SCAN-D4": [-28.5, -24.8, -22.6, -21.1], "CCSD(T)": [-28.5, -25.1, -22.8, -21.3], "range": [1.6, 1.2, 1.0, 0.9]}, "ωB97M-V_log10_chance_per_collision": [-19.6, -16.3, -14.1, -12.5], "ωB97M-V_limited_at_300_°C_by": "a saddle", "ωB97M-V_tunnelling_factor_at_the_highest_saddle": [1.0, 1.0, 1.0, 1.0]}, "run_times": ["search over shapes, conformers and spins, with the learned potential OrbMol-v2, 4 runs (2 to 18 atoms): 12 to 61 s each on 4 vCPUs (AMD EPYC, Intel Xeon).", "ωB97X-D3(BJ) relaxations and vibrations, and single points in four functionals, in PySCF, 4 runs (14 to 18 atoms): 307 to 1,922 s each on 8 vCPUs (AMD EPYC, Intel Xeon).", "search for forms with the ligands in other places, with the learned potential OrbMol-v2, 2 runs (14 to 18 atoms): 40 to 74 s each on 4 vCPUs (AMD EPYC).", "ωB97X-D3(BJ) relaxations and vibrations, and single points in four functionals, in PySCF, 2 runs (2 to 6 atoms): 8 to 31 s each on 4 vCPUs (AMD EPYC).", "search for a reaction's path, with the learned potential OrbMol-v2, 2 runs (20 atoms): 619 to 805 s each on 16 vCPUs (AMD EPYC).", "ωB97X-D3(BJ) saddle search and vibrations, and single points in four functionals, in PySCF (20 atoms): 1,655 s on 8 vCPUs (AMD EPYC).", "ωB97X-D3(BJ) relaxation of a complex, its vibrations, and single points in four functionals, in PySCF (20 atoms): 862 s on 8 vCPUs (AMD EPYC).", "CCSD(T) in a triple-zeta basis, and MP2 in that and a quadruple-zeta one, in PySCF, 2 runs (18 to 20 atoms): 2,556 to 3,319 s each on 32 vCPUs (AMD EPYC).", "CCSD(T) in a triple-zeta basis, and MP2 in that and a quadruple-zeta one, in PySCF, 2 runs (2 to 6 atoms): 4 to 21 s each on 4 vCPUs (AMD EPYC).", "CCSD(T) in a triple-zeta basis, and MP2 in that and a quadruple-zeta one, in PySCF (14 atoms): 918 s on 16 vCPUs (AMD EPYC)."]}